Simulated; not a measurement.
{"material": "I-42m Cu₂ZnSiTe₄(001) on C2/c Li₃TaO₄(001)", "family": "junctions of semiconductors and insulators", "design": {"substrate": "Li3TaO4", "film": "Cu2ZnSiTe4", "fit": 1}, "method": "One abrupt interface between two stoichiometric slabs in vacuum, at 0 K, with the film strained to the substrate. Indices are on the axes of each space group's standard setting. Each crystal was relaxed beforehand in r²SCAN+rVV10 in VASP. The learned potential PET-MAD ranked its faces and endings, and with D3 chose the arrangement, and but for magnetic metals and some other magnets set the film's thinning and inner displacements and each slab's far face, which DFT holds as they are. r²SCAN+rVV10 in our DFT code (PAW, 480 eV, dipole correction) relaxed up to 6 Å on each side of the interface, and the same atoms of each slab alone, for up to three pairs of endings. The values are those of the pair with the highest work of separation less the cost of its two cuts, which is the potential's less what the bare slabs gain in DFT. Band edges are those of the unstrained bulk crystals in HSE06, plus any spin–orbit shift from r²SCAN in VASP, lined up by the atoms' potentials in each slab's middle, and followed to the interface along any field there.", "check_against_measurements": {"summary": "The valence offsets were compared with published measurements on 103 pairs, whatever face was measured, and the conduction offsets on 40, many of them derived from measured gaps. They were 0.91 and 0.93 eV off (root mean square). Half of the valence offsets were within 0.38 eV, but 19 missed by over 1 eV, and the worst by 3.9 eV. Sorted afterwards, those with a face that is said to be made neutral by a partly filled plane, or with a warning of a field, did no better than predicting no change, and those with a gap of over 6 eV were about 1.2 eV off. The work and the dipole are unchecked. About a fifth of the library was added after this comparison: most of its magnets, ordered alloys and semimetals, every crystal of over 24 atoms, and those with Pr, Nd or a noble gas.", "properties": {"valence offset": {"bar": "missed, with a mean error in a change of 0.92 eV, against a bar of 0.35 and 1.76 for predicting no change", "least_change_taken_as_resolved": "0.95 eV"}, "conduction offset": {"bar": "missed, with a mean error in a change of 0.70 eV, against a bar of 0.35 and 1.42 for predicting no change", "least_change_taken_as_resolved": "0.95 eV"}}}, "warnings": ["Only those faces of Li₃TaO₄ that have small cells were tried, so it may have one of lower energy.", "Nothing tests how far the two crystals would react in time, or whether this interface could be grown. Other faces, endings or oxygen contents can give very different values."], "caution": "Some of these results are doubtful; see the notes after them.", "substrate": {"formula": "Li3TaO4", "space_group": "C2/c", "lattice_lengths_A": [8.431, 8.459, 9.246], "face": "(001)", "cells_in_the_ending": 1, "outer_planes_before_relaxing": "Li₃TaO₄, Li₃TaO₄ at 2.2 Å", "on_the_relaxed_bare_face": "each element's outermost atom lies at a depth of 0.0 Å for O, 0.2 Å for Li and 0.6 Å for Ta", "hse06_gap_eV": 6.16, "r2scan_rvv10_gap_without_spin_orbit_coupling_eV": 5.12, "spin_orbit_coupling_included": true, "bare_ionisation_energy_eV": 7.78, "bare_electron_affinity_eV": 1.62}, "film": {"formula": "Cu2ZnSiTe4", "space_group": "I-42m", "lattice_lengths_A": [5.952, 5.952, 11.845], "face": "(001)", "cells_in_the_ending": 1, "outer_planes_before_relaxing": "Cu, Te₂ at 1.4 Å, ZnSi at 3.0 Å (the cut goes through a plane of Cu₂, and leaves it partly filled, with Cu)", "on_the_relaxed_bare_face": "each element's outermost atom lies at a depth of 0.0 Å for Cu, 0.2 Å for Te, 1.7 Å for Zn and 1.8 Å for Si", "note": "The lattice lengths are the unstrained crystal's, and the bare levels the strained film's.", "hse06_gap_eV": 0.88, "r2scan_rvv10_gap_without_spin_orbit_coupling_eV": 0.5, "spin_orbit_coupling_included": true, "bare_ionisation_energy_eV": 4.71, "bare_electron_affinity_eV": 3.83}, "fit": "1 cell of Cu₂ZnSiTe₄(001) on 1 of Li₃TaO₄(001), with [100] along [1-10], in 35.7 Å² and 112 atoms; the film is strained by +0.5% and +0.2% in the plane and −0.4% along its normal", "values": {"valence_offset_eV": 3.23, "conduction_offset_eV": -2.04, "work_of_separation_J_per_m2": 0.65, "shortest_distance_across_A": 1.94, "interface_dipole_eV": 0.17, "alignment": "straddling (type I), with the lower conduction edge in Cu₂ZnSiTe₄ and the higher valence edge in Cu₂ZnSiTe₄"}, "standard_errors": {}, "definitions": {"valence_offset_eV": "The film's valence edge less the substrate's.", "conduction_offset_eV": "The film's conduction edge less the substrate's.", "work_of_separation_J_per_m2": "The energy to part the interface into two relaxed slabs, with the film still strained.", "shortest_distance_across_A": "The shortest distance between an atom of the substrate and one of the film.", "interface_dipole_eV": "How far joining raises the film's levels against the substrate's, from where a common vacuum level puts them."}, "search": ["the learned potential PET-MAD, with D3's dispersion, relaxed 32 placings of 2 pairs of endings, and has a work of separation of 0.68 J/m² for this one", "Li₃TaO₄ ends, before relaxing and in one cell of its face, in Li₃TaO₄, Li₃TaO₄ at 2.2 Å", "Cu₂ZnSiTe₄ ends, before relaxing and in one cell of its face, in Cu, Te₂ at 1.4 Å, ZnSi at 3.0 Å (the cut goes through a plane of Cu₂, and leaves it partly filled, with Cu)"], "other_endings": ["in the same DFT with Li₃TaO₄ ending in Li₃TaO₄, Li₃TaO₄ at 2.1 Å, which ranks 0.10 J/m² behind: valence offset +3.12 eV, conduction offset −2.16 eV, dipole +0.18 eV and work of separation 0.55 J/m², with a bare ionisation energy of 7.66 eV for Li₃TaO₄ and Cu–O nearest across (its joined cell's furthest atom, of Cu, moved 0.36 Å; less sure, for a rearranged bare slab)"], "bonding": "shortest distance across 1.94 Å (Cu–O, the film's atom first); contacts within 1.17 times their covalent radii and 0.7 Å of both atoms' shortest: Cu–O 2.8 per nm² at 1.94 Å, Te–Li 2.8 per nm² at 3.04 Å, Te–Ta 2.8 per nm² at 3.21 Å", "structure": {"cell_A": [[5.971, 0.0, 0.0], [-0.02, 5.971, 0.0], [0.0, 0.0, 56.0]], "symbols": "Li O O Li Ta O Li O O Li O Ta Li O O Li Li O O Li Ta O Li O O Li O Ta Li O O Li Li O O Li Ta O Li O O Li O Ta Li O O Li Li O O Li Ta O Li O O Li O Ta Li O O Li Li O O Li Ta O Li O O Li O Ta Li O O Li Cu Te Te Zn Si Te Te Cu Cu Te Te Zn Si Te Te Cu Cu Te Te Zn Si Te Te Cu Cu Te Te Zn Si Te Te Cu", "substrate_atoms": 80, "positions_from_the_learned_potential_A": [[0.89, 2.08, 6.77], [2.51, 0.97, 6.61], [5.02, 3.64, 6.56], [0.33, 5.12, 6.84], [3.94, 2.14, 7.04], [5.27, 0.81, 6.97], [3.65, 5.22, 6.81], [2.32, 3.66, 7.05], [3.72, 2.32, 8.92], [2.14, 0.74, 8.89], [0.76, 5.15, 8.91], [2.02, 3.76, 8.95], [5.52, 0.72, 8.99], [0.84, 2.29, 9.04], [3.63, 5.14, 9.08], [5.2, 3.75, 9.13], [3.7, 2.26, 10.98], [2.34, 3.82, 10.94], [5.17, 0.67, 10.98], [0.76, 2.0, 11.03], [3.71, 5.43, 11.04], [2.32, 0.7, 11.1], [0.73, 5.32, 11.15], [5.14, 3.83, 11.14], [3.8, 5.13, 13.0], [2.24, 3.65, 13.01], [0.67, 2.3, 13.05], [5.22, 3.53, 13.09], [2.23, 1.01, 13.1], [3.79, 2.3, 13.15], [0.64, 5.15, 13.19], [5.23, 0.73, 13.2], [3.73, 5.22, 15.06], [5.3, 3.83, 15.06], [2.18, 0.68, 15.1], [3.47, 2.25, 15.15], [0.94, 5.23, 15.16], [2.18, 3.81, 15.21], [0.83, 2.24, 15.24], [5.33, 0.67, 15.25], [0.63, 5.31, 17.12], [5.13, 3.74, 17.13], [3.78, 2.17, 17.16], [5.02, 0.75, 17.21], [2.48, 3.73, 17.22], [3.77, 5.29, 17.27], [0.66, 2.15, 17.31], [2.22, 0.76, 17.31], [0.72, 5.24, 19.17], [5.32, 0.83, 19.18], [2.16, 3.68, 19.22], [3.73, 4.97, 19.27], [0.74, 2.44, 19.27], [5.29, 3.68, 19.32], [3.72, 2.33, 19.35], [2.16, 0.85, 19.36], [0.81, 2.14, 21.23], [5.23, 0.65, 21.23], [3.64, 5.29, 21.27], [2.23, 0.56, 21.32], [5.2, 3.97, 21.33], [0.8, 5.29, 21.38], [3.62, 2.17, 21.43], [2.24, 3.72, 21.39], [0.77, 2.22, 23.39], [2.32, 0.86, 23.28], [5.15, 3.65, 23.32], [0.49, 5.23, 23.37], [3.95, 2.2, 23.4], [5.18, 0.8, 23.44], [3.83, 5.2, 23.42], [2.3, 3.67, 23.48], [3.64, 2.31, 25.33], [2.17, 0.78, 25.32], [0.8, 5.17, 25.38], [2.18, 3.89, 25.39], [5.23, 0.47, 25.45], [0.87, 2.36, 25.53], [3.64, 5.11, 25.48], [5.23, 3.78, 25.4], [3.81, 5.25, 49.44], [2.23, 1.05, 49.3], [5.43, 3.48, 49.31], [0.84, 5.25, 47.81], [3.84, 2.26, 47.73], [2.39, 3.73, 46.21], [5.29, 0.8, 46.21], [0.85, 2.27, 44.78], [3.83, 5.25, 44.79], [5.37, 3.81, 43.37], [2.31, 0.72, 43.37], [3.84, 2.26, 41.84], [0.85, 5.24, 41.84], [5.39, 0.72, 40.31], [2.3, 3.8, 40.31], [3.83, 5.25, 38.88], [0.86, 2.27, 38.89], [2.39, 0.82, 37.47], [5.28, 3.71, 37.47], [0.85, 5.24, 35.94], [3.84, 2.26, 35.94], [2.4, 3.71, 34.41], [5.3, 0.81, 34.41], [0.85, 2.27, 32.98], [3.83, 5.25, 32.99], [5.38, 3.8, 31.57], [2.3, 0.73, 31.57], [3.88, 2.22, 30.03], [0.82, 5.27, 30.02], [5.31, 0.63, 28.49], [2.43, 3.93, 28.57], [0.88, 2.32, 27.46]], "relaxed_positions_A": [[0.89, 2.08, 6.77], [2.51, 0.97, 6.61], [5.02, 3.64, 6.56], [0.33, 5.12, 6.84], [3.94, 2.14, 7.04], [5.27, 0.81, 6.97], [3.65, 5.22, 6.81], [2.32, 3.66, 7.05], [3.72, 2.32, 8.92], [2.14, 0.74, 8.89], [0.76, 5.15, 8.91], [2.02, 3.76, 8.95], [5.52, 0.72, 8.99], [0.84, 2.29, 9.04], [3.63, 5.14, 9.08], [5.2, 3.75, 9.13], [3.7, 2.26, 10.98], [2.34, 3.82, 10.94], [5.17, 0.67, 10.98], [0.76, 2.0, 11.03], [3.71, 5.43, 11.04], [2.32, 0.7, 11.1], [0.73, 5.32, 11.15], [5.14, 3.83, 11.14], [3.8, 5.13, 13.0], [2.24, 3.65, 13.01], [0.67, 2.3, 13.05], [5.22, 3.53, 13.09], [2.23, 1.01, 13.1], [3.79, 2.3, 13.15], [0.64, 5.15, 13.19], [5.23, 0.73, 13.2], [3.73, 5.22, 15.06], [5.3, 3.83, 15.06], [2.18, 0.68, 15.1], [3.47, 2.25, 15.15], [0.94, 5.23, 15.16], [2.18, 3.81, 15.21], [0.83, 2.24, 15.24], [5.33, 0.67, 15.25], [0.63, 5.31, 17.12], [5.13, 3.74, 17.13], [3.78, 2.17, 17.16], [5.02, 0.75, 17.21], [2.48, 3.73, 17.22], [3.77, 5.29, 17.27], [0.66, 2.15, 17.31], [2.22, 0.76, 17.31], [0.72, 5.24, 19.17], [5.32, 0.83, 19.18], [2.16, 3.68, 19.22], [3.73, 4.97, 19.27], [0.74, 2.44, 19.27], [5.29, 3.68, 19.32], [3.72, 2.33, 19.35], [2.16, 0.85, 19.36], [0.81, 2.14, 21.23], [5.23, 0.66, 21.23], [3.63, 5.28, 21.28], [2.23, 0.55, 21.32], [5.2, 3.96, 21.34], [0.79, 5.29, 21.38], [3.63, 2.16, 21.43], [2.23, 3.71, 21.41], [0.77, 2.22, 23.39], [2.32, 0.85, 23.29], [5.15, 3.65, 23.33], [0.48, 5.22, 23.38], [3.95, 2.2, 23.41], [5.17, 0.79, 23.45], [3.81, 5.2, 23.43], [2.29, 3.66, 23.49], [3.64, 2.31, 25.34], [2.17, 0.77, 25.34], [0.8, 5.16, 25.4], [2.17, 3.89, 25.4], [5.24, 0.49, 25.49], [0.88, 2.35, 25.57], [3.63, 5.1, 25.48], [5.21, 3.78, 25.44], [3.83, 5.26, 49.48], [2.25, 1.06, 49.34], [5.45, 3.5, 49.35], [0.86, 5.26, 47.85], [3.86, 2.27, 47.77], [2.41, 3.74, 46.25], [5.31, 0.81, 46.25], [0.87, 2.28, 44.82], [3.85, 5.26, 44.83], [5.39, 3.82, 43.41], [2.32, 0.73, 43.41], [3.86, 2.27, 41.88], [0.87, 5.26, 41.88], [5.41, 0.73, 40.35], [2.32, 3.81, 40.35], [3.85, 5.27, 38.92], [0.87, 2.28, 38.93], [2.41, 0.83, 37.51], [5.3, 3.72, 37.51], [0.87, 5.26, 35.98], [3.86, 2.27, 35.97], [2.41, 3.72, 34.44], [5.31, 0.83, 34.45], [0.87, 2.28, 33.02], [3.85, 5.26, 33.02], [5.39, 3.81, 31.61], [2.32, 0.74, 31.62], [3.89, 2.23, 30.08], [0.85, 5.28, 30.08], [5.34, 0.63, 28.53], [2.45, 3.94, 28.59], [0.91, 2.31, 27.51]], "largest_force_eV_per_A": 0.044}, "notes_on_the_results": {"known_limit": "Our DFT code often warns that a k-mesh, which is shifted off Γ, lacks the crystal's symmetry. For 107 bulk crystals with that warning, the HSE06 gaps were within 0.1 eV of VASP's. Its effect on the slabs is untested. ", "warnings": ["Cu₂ZnSiTe₄'s bare levels, and so the dipole, are those of its partly filled plane, and may be far from a real surface's. So may the line-up, where the crystals hardly bond.", "Alone, the slab of Cu₂ZnSiTe₄ has rearranged, moving an atom of Cu by 1.2 Å. Its bare levels are that slab's, and the work is measured against it."]}, "run_times": ["structure search with the learned potential PET-MAD and D3 (112 atoms): 306 s on 16 vCPUs (AMD EPYC).", "r²SCAN+rVV10 potentials and edges of a bulk crystal in our DFT code, 2 runs (8 to 32 atoms): 8 to 25 s each on 16 vCPUs (AMD EPYC).", "HSE06 band edges of a bulk crystal in our DFT code (32 atoms): 13 s on 60 vCPUs (AMD EPYC).", "HSE06 band edges of a bulk crystal in our DFT code (8 atoms): 17 s on 16 vCPUs (AMD EPYC).", "r²SCAN+rVV10 relaxation of a slab in our DFT code, 5 runs (32 to 112 atoms): 48 to 749 s each on 16 vCPUs (AMD EPYC).", "r²SCAN+rVV10 single point of a slab in our DFT code, 5 runs (32 to 112 atoms): 21 to 193 s each on 16 vCPUs (AMD EPYC)."]}